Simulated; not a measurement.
{"material": "P6₃/mmc Ti₃Al(10-10) on P6₃mc BeO(11-20)", "family": "metals on semiconductors and insulators", "design": {"substrate": "BeO", "film": "Ti3Al", "fit": 1}, "method": "One abrupt interface between two stoichiometric slabs in vacuum, at 0 K, with the film strained to the substrate. Indices are on the axes of each space group's standard setting. Each crystal was relaxed beforehand in r²SCAN+rVV10 in VASP. The learned potential PET-MAD ranked its faces and endings, and with D3 chose the arrangement, and but for magnetic metals and some other magnets set the film's thinning and inner displacements and each slab's far face, which DFT holds as they are. r²SCAN+rVV10 in our DFT code (PAW, 480 eV, dipole correction) relaxed up to 6 Å on each side of the interface, and the same atoms of each slab alone, for up to three pairs of endings. The values are those of the pair with the highest work of separation less the cost of its two cuts, which is the potential's less what the bare slabs gain in DFT. Band edges are those of the unstrained bulk crystals in HSE06, plus any spin–orbit shift from r²SCAN in VASP, lined up by the atoms' potentials in each slab's middle, and followed to the interface along any field there.", "check_against_measurements": {"summary": "The barriers were compared with published measurements on 249 pairs, whatever face was measured and with a pair's two barriers related by its measured gap, and were 0.45 eV off for electrons and 0.53 for holes (root mean square), with the largest misses on wide gaps. Their differences between two substrates under one metal beat predicting none, though for electrons only narrowly without the gaps of over 5 eV, but those between two metals on one substrate didn't: they were 0.44 eV off against 0.38, though 70% of those measured at 0.2 eV or more had the right sign. The works were compared with those of 62 pairs, mostly from liquid drops on ceramics or glass and then raised by 28% (the median by which the solid metals' calculated surface energies exceed their liquids' measured surface tensions), and were 0.76 J/m² too high on average, most of all on nitrides, SiC and diamond, and their differences were worse than predicting none (1.04 against 0.54 J/m²). The dipole is unchecked. Where two metals' barriers were calculated to differ by 0.65 eV or more, the measured difference was typically a third of that, so a ranking of metals is the calculation's, and may not hold in real contacts. The 25 electron barriers that were calculated at 0.6 eV or less, with 1.5 eV or more for holes, were 0.5 eV too low on average. About a fifth of the library was added after this comparison: most of its magnets, ordered alloys and semimetals, every crystal of over 24 atoms, and those with Pr, Nd or a noble gas. Eleven electron barriers with those metals, seven of them Cr's, were then 0.77 eV off, or 0.43 without Cr on BN, which was 2.2 eV too low. Three more were stopped unfinished.", "properties": {"electron barrier": {"bar": "missed, with an error in a change of substrate of 0.63 eV, against a bar of 0.40 and 1.31 for predicting no change", "least_change_taken_as_resolved": "0.65 eV"}, "hole barrier": {"bar": "missed, with an error in a change of substrate of 0.80 eV, against a bar of 0.40 and 1.71 for predicting no change", "least_change_taken_as_resolved": "0.8 eV"}}, "failed": {"a barrier's change between two metals on one substrate": "an error of 0.44 eV, against a bar of 0.40 and 0.38 for predicting no change", "work of separation": "an error in a change of 1.04 J/m², against a bar of 0.45 and 0.54 for predicting no change"}}, "known_limit": "Against measurements of liquid metals on crystals with a gap, this method's works of separation did worse than predicting no change. They are those of ideal, clean faces, and can be many times the measured ones, above all on diamond, SiC and nitrides.", "warnings": ["Nothing tests how far the two crystals would react in time, or whether this interface could be grown. Other faces, endings or oxygen contents can give very different values."], "substrate": {"formula": "BeO", "space_group": "P6_3mc", "lattice_lengths_A": [2.689, 2.689, 4.366], "face": "(11-20)", "cells_in_the_ending": 1, "outer_planes_before_relaxing": "Be₂O₂, Be₂O₂ at 1.3 Å, Be₂O₂ at 2.7 Å", "on_the_relaxed_bare_face": "each element's outermost atom lies at a depth of 0.0 Å for O and 0.2 Å for Be", "hse06_gap_eV": 9.59, "r2scan_rvv10_gap_without_spin_orbit_coupling_eV": 8.51, "spin_orbit_coupling_included": false, "bare_ionisation_energy_eV": 8.55, "bare_electron_affinity_eV": -1.05}, "film": {"formula": "Ti3Al", "space_group": "P6_3/mmc", "lattice_lengths_A": [5.74, 5.74, 4.624], "face": "(10-10)", "cells_in_the_ending": 1, "outer_planes_before_relaxing": "Ti₂, TiAl at 0.8 Å, TiAl at 2.5 Å", "on_the_relaxed_bare_face": "each element's outermost atom lies at a depth of 0.0 Å for Ti and 0.6 Å for Al", "note": "The lattice lengths are the unstrained crystal's, and the bare levels the strained film's.", "bare_work_function_eV": 3.57}, "fit": "3 cells of Ti₃Al(10-10) on 4 of BeO(11-20), with [0001] along [1-100], in 81.3 Å² and 264 atoms; the film is strained by +1.4% and +0.7% in the plane and −0.8% along its normal", "values": {"electron_barrier_eV": 4.4, "hole_barrier_eV": 5.2, "work_of_separation_J_per_m2": 1.16, "shortest_distance_across_A": 2.12, "interface_dipole_eV": 0.22}, "standard_errors": {}, "definitions": {"electron_barrier_eV": "The substrate's conduction edge less the Fermi level.", "hole_barrier_eV": "The Fermi level less the substrate's valence edge.", "work_of_separation_J_per_m2": "The energy to part the interface into two relaxed slabs, with the film still strained.", "shortest_distance_across_A": "The shortest distance between an atom of the substrate and one of the film.", "interface_dipole_eV": "How far joining raises the film's levels against the substrate's, from where a common vacuum level puts them."}, "search": ["the learned potential PET-MAD, with D3's dispersion, relaxed 32 placings of 2 pairs of endings, and has a work of separation of 1.61 J/m² for this one", "BeO ends, before relaxing and in one cell of its face, in Be₂O₂, Be₂O₂ at 1.3 Å, Be₂O₂ at 2.7 Å", "Ti₃Al ends, before relaxing and in one cell of its face, in Ti₂, TiAl at 0.8 Å, TiAl at 2.5 Å"], "other_endings": ["in the same DFT with Ti₃Al ending in TiAl, Ti₂ at 0.8 Å, Ti₂ at 2.5 Å, which ranks 0.15 J/m² behind: electron barrier 4.48 eV, hole barrier 5.11 eV, dipole +0.81 eV and work of separation 0.94 J/m², with a bare work function of 4.24 eV for Ti₃Al and Ti–O nearest across (its joined cell's furthest atom, of Ti, moved 0.32 Å)"], "bonding": "shortest distance across 2.12 Å (Ti–O, the film's atom first); contacts within 1.17 times their covalent radii and 0.7 Å of both atoms' shortest: Ti–O 12.3 per nm² at 2.12–2.63 Å, Ti–Be 18.4 per nm² at 2.55–2.90 Å", "structure": {"cell_A": [[0.0, 4.657, 0.0], [-17.465, 0.0, 0.0], [0.0, 0.0, 43.2]], "symbols": "Be Be O O Be Be O O Be Be O O Be Be O O Be Be O O Be Be O O Be Be O O Be Be O O Be Be O O Be Be O O Be Be O O Be Be O O Be Be O O Be Be O O Be Be O O Be Be O O Be Be O O Be Be O O Be Be O O Be Be O O Be Be O O Be Be O O Be Be O O Be Be O O Be Be O O Be Be O O Be Be O O Be Be O O Be Be O O Be Be O O Be Be O O Be Be O O Be Be O O Be Be O O Be Be O O Be Be O O Be Be O O Be Be O O Be Be O O Be Be O O Be Be O O Be Be O O Be Be O O Be Be O O Be Be O O Be Be O O Be Be O O Be Be O O Ti Ti Al Ti Ti Al Ti Ti Ti Ti Al Ti Ti Al Ti Ti Ti Ti Al Ti Ti Al Ti Ti Ti Ti Al Ti Ti Al Ti Ti Ti Ti Al Ti Ti Al Ti Ti Ti Ti Al Ti Ti Al Ti Ti Ti Ti Al Ti Ti Al Ti Ti Ti Ti Al Ti Ti Al Ti Ti Ti Ti Al Ti Ti Al Ti Ti", "substrate_atoms": 192, "positions_from_the_learned_potential_A": [[-8.84, 0.61, 7.17], [-11.02, 4.05, 7.17], [-10.34, 0.76, 6.99], [-12.53, 3.9, 6.99], [-8.73, 3.09, 8.25], [-10.91, 1.57, 8.25], [-10.38, 3.11, 8.29], [-12.56, 1.55, 8.29], [-8.74, 0.77, 9.66], [-10.92, 3.89, 9.66], [-10.38, 0.78, 9.64], [-12.57, 3.88, 9.64], [-8.73, 3.1, 10.98], [-10.92, 1.55, 10.98], [-10.38, 3.1, 10.98], [-12.57, 1.55, 10.98], [-8.73, 0.78, 12.33], [-10.92, 3.88, 12.33], [-10.38, 0.78, 12.33], [-12.57, 3.88, 12.33], [-8.73, 3.1, 13.67], [-10.92, 1.55, 13.67], [-10.38, 3.1, 13.67], [-12.57, 1.55, 13.67], [-8.73, 0.78, 15.01], [-10.92, 3.88, 15.01], [-10.38, 0.78, 15.01], [-12.57, 3.88, 15.01], [-8.73, 3.1, 16.36], [-10.92, 1.55, 16.36], [-10.38, 3.1, 16.36], [-12.57, 1.55, 16.36], [-8.73, 0.77, 17.67], [-10.92, 3.89, 17.66], [-10.38, 0.78, 17.71], [-12.56, 3.89, 17.71], [-8.73, 3.09, 19.01], [-10.93, 1.58, 19.0], [-10.37, 3.12, 19.0], [-12.56, 1.57, 19.07], [-8.74, 0.75, 20.33], [-10.93, 3.93, 20.28], [-10.39, 0.81, 20.4], [-12.56, 3.89, 20.37], [-8.8, 3.0, 21.66], [-10.95, 1.71, 21.63], [-10.39, 3.15, 21.57], [-12.53, 1.51, 21.83], [-4.47, 0.61, 7.17], [-6.66, 4.05, 7.17], [-5.98, 0.76, 6.99], [-8.16, 3.9, 6.99], [-4.36, 3.09, 8.25], [-6.55, 1.57, 8.25], [-6.01, 3.11, 8.29], [-8.19, 1.55, 8.29], [-4.37, 0.77, 9.66], [-6.55, 3.89, 9.66], [-6.02, 0.78, 9.64], [-8.2, 3.88, 9.64], [-4.37, 3.1, 10.98], [-6.55, 1.55, 10.98], [-6.02, 3.1, 10.98], [-8.2, 1.55, 10.98], [-4.37, 0.78, 12.33], [-6.55, 3.88, 12.33], [-6.02, 0.78, 12.33], [-8.2, 3.88, 12.33], [-4.37, 3.1, 13.67], [-6.55, 1.55, 13.67], [-6.02, 3.1, 13.67], [-8.2, 1.55, 13.67], [-4.37, 0.78, 15.01], [-6.55, 3.88, 15.01], [-6.02, 0.78, 15.01], [-8.2, 3.88, 15.01], [-4.37, 3.1, 16.36], [-6.55, 1.55, 16.36], [-6.02, 3.1, 16.36], [-8.2, 1.55, 16.36], [-4.37, 0.76, 17.67], [-6.55, 3.87, 17.68], [-6.01, 0.76, 17.71], [-8.19, 3.88, 17.72], [-4.38, 3.05, 19.02], [-6.55, 1.54, 19.01], [-6.01, 3.08, 19.06], [-8.2, 1.54, 19.03], [-4.36, 0.68, 20.35], [-6.54, 3.87, 20.4], [-5.99, 0.74, 20.37], [-8.18, 3.87, 20.43], [-4.36, 2.9, 21.71], [-6.55, 1.58, 21.61], [-5.96, 3.09, 21.78], [-8.15, 1.54, 21.61], [-0.11, 0.61, 7.17], [-2.29, 4.05, 7.17], [-1.61, 0.76, 6.99], [-3.79, 3.9, 6.99], [-17.46, 3.09, 8.25], [-2.18, 1.57, 8.25], [-1.65, 3.11, 8.29], [-3.83, 1.55, 8.29], [-0.0, 0.77, 9.66], [-2.19, 3.89, 9.66], [-1.65, 0.78, 9.64], [-3.83, 3.88, 9.64], [-0.0, 3.1, 10.98], [-2.18, 1.55, 10.98], [-1.65, 3.1, 10.98], [-3.83, 1.55, 10.98], [-0.0, 0.78, 12.33], [-2.18, 3.88, 12.33], [-1.65, 0.78, 12.33], [-3.83, 3.88, 12.33], [-0.0, 3.1, 13.67], [-2.18, 1.55, 13.67], [-1.65, 3.1, 13.67], [-3.83, 1.55, 13.67], [-0.0, 0.78, 15.01], [-2.18, 3.88, 15.01], [-1.65, 0.78, 15.01], [-3.83, 3.88, 15.01], [-0.0, 3.1, 16.36], [-2.18, 1.55, 16.36], [-1.65, 3.1, 16.36], [-3.83, 1.55, 16.36], [-0.0, 0.78, 17.68], [-2.19, 3.88, 17.67], [-1.64, 0.77, 17.71], [-3.83, 3.86, 17.72], [-17.46, 3.11, 19.01], [-2.19, 1.55, 19.01], [-1.64, 3.1, 19.04], [-3.82, 1.51, 19.04], [-0.01, 0.79, 20.37], [-2.2, 3.88, 20.34], [-1.65, 0.76, 20.4], [-3.83, 3.78, 20.41], [-0.06, 3.07, 21.59], [-2.24, 1.62, 21.63], [-1.65, 3.08, 21.7], [-3.82, 1.38, 21.72], [-13.21, 0.61, 7.17], [-15.39, 4.05, 7.17], [-14.71, 0.76, 6.99], [-16.89, 3.9, 6.99], [-13.1, 3.09, 8.25], [-15.28, 1.57, 8.25], [-14.74, 3.11, 8.29], [-16.93, 1.55, 8.29], [-13.1, 0.77, 9.66], [-15.29, 3.89, 9.66], [-14.75, 0.78, 9.64], [-16.93, 3.88, 9.64], [-13.1, 3.1, 10.98], [-15.28, 1.55, 10.98], [-14.75, 3.1, 10.98], [-16.93, 1.55, 10.98], [-13.1, 0.78, 12.33], [-15.28, 3.88, 12.33], [-14.75, 0.78, 12.33], [-16.93, 3.88, 12.33], [-13.1, 3.1, 13.67], [-15.28, 1.55, 13.67], [-14.75, 3.1, 13.67], [-16.93, 1.55, 13.67], [-13.1, 0.78, 15.01], [-15.28, 3.88, 15.01], [-14.75, 0.78, 15.01], [-16.93, 3.88, 15.01], [-13.1, 3.1, 16.36], [-15.28, 1.55, 16.36], [-14.75, 3.1, 16.36], [-16.93, 1.55, 16.36], [-13.1, 0.78, 17.68], [-15.28, 3.9, 17.68], [-14.74, 0.79, 17.73], [-16.93, 3.89, 17.71], [-13.11, 3.11, 19.02], [-15.28, 1.6, 19.03], [-14.75, 3.15, 19.05], [-16.93, 1.57, 19.06], [-13.1, 0.77, 20.39], [-15.26, 3.96, 20.38], [-14.74, 0.86, 20.44], [-16.92, 3.92, 20.4], [-13.08, 3.04, 21.67], [-15.3, 1.74, 21.71], [-14.68, 3.23, 21.71], [-16.93, 1.6, 21.72], [-2.27, 2.35, 36.21], [-16.7, 2.35, 36.21], [-0.75, 0.02, 35.58], [-3.66, 0.02, 35.48], [-0.75, 2.36, 33.93], [-15.31, 2.35, 33.85], [-2.24, 0.02, 33.12], [-16.73, 0.03, 33.11], [-16.73, 2.36, 31.4], [-2.25, 2.35, 31.4], [-3.66, 0.02, 30.61], [-0.75, 0.02, 30.6], [-15.31, 2.35, 28.98], [-0.75, 2.35, 28.96], [-16.8, 0.02, 28.18], [-2.17, 0.03, 28.18], [-2.13, 2.35, 26.43], [-16.81, 2.33, 26.44], [-0.74, 0.01, 25.65], [-3.68, 0.02, 25.73], [-0.75, 2.3, 23.83], [-15.24, 2.36, 24.21], [-2.26, 4.44, 23.36], [-16.63, 0.21, 23.39], [-13.91, 2.35, 36.21], [-10.88, 2.35, 36.21], [-12.39, 0.02, 35.58], [-15.31, 0.02, 35.48], [-12.4, 2.36, 33.93], [-9.49, 2.35, 33.85], [-13.88, 0.02, 33.12], [-10.91, 0.03, 33.11], [-10.91, 2.36, 31.4], [-13.89, 2.35, 31.4], [-15.31, 0.02, 30.61], [-12.4, 0.02, 30.6], [-9.49, 2.35, 28.98], [-12.4, 2.35, 28.96], [-10.98, 0.02, 28.18], [-13.82, 0.03, 28.18], [-13.76, 2.34, 26.48], [-10.96, 2.37, 26.53], [-12.36, 0.01, 25.69], [-15.26, 0.01, 25.76], [-12.29, 2.28, 24.09], [-9.48, 2.35, 24.23], [-13.86, 0.02, 23.42], [-10.98, 4.36, 23.24], [-8.09, 2.35, 36.21], [-5.06, 2.35, 36.21], [-6.57, 0.02, 35.58], [-9.48, 0.02, 35.48], [-6.57, 2.36, 33.93], [-3.66, 2.35, 33.85], [-8.06, 0.02, 33.12], [-5.09, 0.03, 33.11], [-5.09, 2.36, 31.4], [-8.07, 2.35, 31.4], [-9.48, 0.02, 30.61], [-6.57, 0.02, 30.6], [-3.67, 2.35, 28.98], [-6.58, 2.35, 28.96], [-5.16, 0.02, 28.18], [-8.0, 0.03, 28.18], [-7.97, 2.34, 26.49], [-5.17, 2.36, 26.46], [-6.59, 0.04, 25.7], [-9.51, 0.02, 25.7], [-6.59, 2.47, 23.99], [-3.67, 2.33, 24.18], [-7.99, 0.32, 23.33], [-5.12, 0.04, 23.4]], "relaxed_positions_A": [[-8.84, 0.61, 7.17], [-11.02, 4.05, 7.17], [-10.34, 0.76, 6.99], [-12.53, 3.9, 6.99], [-8.73, 3.09, 8.25], [-10.91, 1.57, 8.25], [-10.38, 3.11, 8.29], [-12.56, 1.55, 8.29], [-8.74, 0.77, 9.66], [-10.92, 3.89, 9.66], [-10.38, 0.78, 9.64], [-12.57, 3.88, 9.64], [-8.73, 3.1, 10.98], [-10.92, 1.55, 10.98], [-10.38, 3.1, 10.98], [-12.57, 1.55, 10.98], [-8.73, 0.78, 12.33], [-10.92, 3.88, 12.33], [-10.38, 0.78, 12.33], [-12.57, 3.88, 12.33], [-8.73, 3.1, 13.67], [-10.92, 1.55, 13.67], [-10.38, 3.1, 13.67], [-12.57, 1.55, 13.67], [-8.73, 0.78, 15.01], [-10.92, 3.88, 15.01], [-10.38, 0.78, 15.01], [-12.57, 3.88, 15.01], [-8.73, 3.1, 16.36], [-10.92, 1.55, 16.36], [-10.38, 3.1, 16.36], [-12.57, 1.55, 16.36], [-8.73, 0.77, 17.7], [-10.92, 3.89, 17.69], [-10.39, 0.78, 17.7], [-12.57, 3.89, 17.7], [-8.72, 3.08, 19.05], [-10.92, 1.58, 19.04], [-10.37, 3.13, 19.02], [-12.57, 1.57, 19.06], [-8.73, 0.73, 20.37], [-10.93, 3.94, 20.33], [-10.39, 0.82, 20.41], [-12.56, 3.9, 20.38], [-8.79, 2.96, 21.72], [-10.95, 1.72, 21.68], [-10.39, 3.19, 21.62], [-12.54, 1.52, 21.79], [-4.47, 0.61, 7.17], [-6.66, 4.05, 7.17], [-5.98, 0.76, 6.99], [-8.16, 3.9, 6.99], [-4.36, 3.09, 8.25], [-6.55, 1.57, 8.25], [-6.01, 3.11, 8.29], [-8.19, 1.55, 8.29], [-4.37, 0.77, 9.66], [-6.55, 3.89, 9.66], [-6.02, 0.78, 9.64], [-8.2, 3.88, 9.64], [-4.37, 3.1, 10.98], [-6.55, 1.55, 10.98], [-6.02, 3.1, 10.98], [-8.2, 1.55, 10.98], [-4.37, 0.78, 12.33], [-6.55, 3.88, 12.33], [-6.02, 0.78, 12.33], [-8.2, 3.88, 12.33], [-4.37, 3.1, 13.67], [-6.55, 1.55, 13.67], [-6.02, 3.1, 13.67], [-8.2, 1.55, 13.67], [-4.37, 0.78, 15.01], [-6.55, 3.88, 15.01], [-6.02, 0.78, 15.01], [-8.2, 3.88, 15.01], [-4.37, 3.1, 16.36], [-6.55, 1.55, 16.36], [-6.02, 3.1, 16.36], [-8.2, 1.55, 16.36], [-4.37, 0.76, 17.69], [-6.55, 3.87, 17.71], [-6.02, 0.77, 17.7], [-8.2, 3.87, 17.71], [-4.37, 3.06, 19.04], [-6.55, 1.53, 19.04], [-6.02, 3.08, 19.06], [-8.2, 1.53, 19.03], [-4.36, 0.69, 20.38], [-6.53, 3.87, 20.44], [-6.0, 0.75, 20.38], [-8.19, 3.83, 20.44], [-4.36, 2.9, 21.73], [-6.54, 1.58, 21.68], [-5.96, 3.11, 21.77], [-8.16, 1.48, 21.65], [-0.11, 0.61, 7.17], [-2.29, 4.05, 7.17], [-1.61, 0.76, 6.99], [-3.79, 3.9, 6.99], [-17.46, 3.09, 8.25], [-2.18, 1.57, 8.25], [-1.65, 3.11, 8.29], [-3.83, 1.55, 8.29], [-0.0, 0.77, 9.66], [-2.19, 3.89, 9.66], [-1.65, 0.78, 9.64], [-3.83, 3.88, 9.64], [-0.0, 3.1, 10.98], [-2.18, 1.55, 10.98], [-1.65, 3.1, 10.98], [-3.83, 1.55, 10.98], [-0.0, 0.78, 12.33], [-2.18, 3.88, 12.33], [-1.65, 0.78, 12.33], [-3.83, 3.88, 12.33], [-0.0, 3.1, 13.67], [-2.18, 1.55, 13.67], [-1.65, 3.1, 13.67], [-3.83, 1.55, 13.67], [-0.0, 0.78, 15.01], [-2.18, 3.88, 15.01], [-1.65, 0.78, 15.01], [-3.83, 3.88, 15.01], [-0.0, 3.1, 16.36], [-2.18, 1.55, 16.36], [-1.65, 3.1, 16.36], [-3.83, 1.55, 16.36], [0.0, 0.78, 17.7], [-2.18, 3.88, 17.7], [-1.65, 0.77, 17.7], [-3.83, 3.86, 17.7], [-17.46, 3.11, 19.05], [-2.19, 1.55, 19.04], [-1.65, 3.1, 19.04], [-3.83, 1.51, 19.03], [-0.01, 0.78, 20.41], [-2.2, 3.88, 20.37], [-1.65, 0.78, 20.4], [-3.83, 3.79, 20.4], [-0.06, 3.07, 21.69], [-2.24, 1.63, 21.69], [-1.67, 3.11, 21.69], [-3.82, 1.39, 21.69], [-13.21, 0.61, 7.17], [-15.39, 4.05, 7.17], [-14.71, 0.76, 6.99], [-16.89, 3.9, 6.99], [-13.1, 3.09, 8.25], [-15.28, 1.57, 8.25], [-14.74, 3.11, 8.29], [-16.93, 1.55, 8.29], [-13.1, 0.77, 9.66], [-15.29, 3.89, 9.66], [-14.75, 0.78, 9.64], [-16.93, 3.88, 9.64], [-13.1, 3.1, 10.98], [-15.28, 1.55, 10.98], [-14.75, 3.1, 10.98], [-16.93, 1.55, 10.98], [-13.1, 0.78, 12.33], [-15.28, 3.88, 12.33], [-14.75, 0.78, 12.33], [-16.93, 3.88, 12.33], [-13.1, 3.1, 13.67], [-15.28, 1.55, 13.67], [-14.75, 3.1, 13.67], [-16.93, 1.55, 13.67], [-13.1, 0.78, 15.01], [-15.28, 3.88, 15.01], [-14.75, 0.78, 15.01], [-16.93, 3.88, 15.01], [-13.1, 3.1, 16.36], [-15.28, 1.55, 16.36], [-14.75, 3.1, 16.36], [-16.93, 1.55, 16.36], [-13.1, 0.79, 17.71], [-15.28, 3.9, 17.7], [-14.75, 0.79, 17.71], [-16.93, 3.89, 17.71], [-13.11, 3.12, 19.04], [-15.28, 1.59, 19.06], [-14.75, 3.15, 19.05], [-16.93, 1.56, 19.05], [-13.1, 0.78, 20.42], [-15.27, 3.96, 20.41], [-14.74, 0.86, 20.43], [-16.93, 3.9, 20.42], [-13.1, 3.05, 21.7], [-15.31, 1.75, 21.74], [-14.67, 3.24, 21.69], [-16.92, 1.57, 21.7], [-2.27, 2.33, 36.35], [-16.7, 2.33, 36.36], [-0.75, -0.0, 35.73], [-3.66, -0.01, 35.63], [-0.75, 2.33, 34.07], [-15.31, 2.33, 34.0], [-2.24, -0.0, 33.26], [-16.73, 0.0, 33.26], [-16.73, 2.33, 31.55], [-2.24, 2.32, 31.55], [-3.66, -0.0, 30.76], [-0.75, -0.0, 30.75], [-15.31, 2.33, 29.12], [-0.75, 2.33, 29.11], [-16.8, -0.0, 28.32], [-2.17, 0.0, 28.32], [-2.16, 2.35, 26.61], [-16.82, 2.3, 26.6], [-0.75, -0.01, 25.79], [-3.66, 0.03, 25.84], [-0.78, 2.3, 24.08], [-15.25, 2.36, 24.3], [-2.21, 4.36, 23.39], [-16.72, 0.27, 23.45], [-13.91, 2.33, 36.35], [-10.87, 2.33, 36.36], [-12.39, -0.0, 35.73], [-15.3, -0.01, 35.63], [-12.39, 2.33, 34.07], [-9.48, 2.33, 34.0], [-13.88, -0.0, 33.26], [-10.91, 0.0, 33.26], [-10.91, 2.33, 31.55], [-13.89, 2.32, 31.55], [-15.3, -0.0, 30.76], [-12.39, -0.0, 30.75], [-9.49, 2.33, 29.12], [-12.4, 2.33, 29.11], [-10.98, -0.0, 28.32], [-13.81, 0.0, 28.32], [-13.79, 2.31, 26.62], [-10.99, 2.35, 26.66], [-12.38, -0.01, 25.81], [-15.29, -0.03, 25.87], [-12.33, 2.26, 24.18], [-9.49, 2.31, 24.32], [-13.9, 0.03, 23.48], [-10.96, 4.34, 23.35], [-8.09, 2.33, 36.35], [-5.05, 2.33, 36.36], [-6.57, -0.0, 35.73], [-9.48, -0.01, 35.63], [-6.57, 2.33, 34.07], [-3.66, 2.33, 34.0], [-8.06, -0.0, 33.26], [-5.09, 0.0, 33.26], [-5.09, 2.33, 31.55], [-8.07, 2.32, 31.55], [-9.48, -0.0, 30.76], [-6.57, -0.0, 30.75], [-3.66, 2.33, 29.12], [-6.57, 2.33, 29.11], [-5.15, -0.0, 28.32], [-7.99, 0.0, 28.32], [-7.97, 2.31, 26.64], [-5.17, 2.34, 26.61], [-6.59, 0.01, 25.82], [-9.5, -0.01, 25.82], [-6.58, 2.41, 24.16], [-3.69, 2.3, 24.27], [-8.0, 0.28, 23.39], [-5.12, -0.01, 23.47]], "largest_force_eV_per_A": 0.08}, "run_times": ["structure search with the learned potential PET-MAD and D3 (264 atoms): 589 s on 16 vCPUs (AMD EPYC).", "r²SCAN+rVV10 potentials and edges of a bulk crystal in our DFT code (4 atoms): 3 s on 16 vCPUs (AMD EPYC).", "HSE06 band edges of a bulk crystal in our DFT code (4 atoms): 4 s on 16 vCPUs (AMD EPYC).", "r²SCAN+rVV10 relaxation of a slab in our DFT code, 5 runs (72 to 264 atoms): 114 to 1,740 s each on 16 vCPUs (AMD EPYC).", "r²SCAN+rVV10 single point of a slab in our DFT code, 5 runs (72 to 264 atoms): 98 to 379 s each on 16 vCPUs (AMD EPYC)."]}